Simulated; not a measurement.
{"property": "local vibrational modes of a defect", "host": "β-Si₃N₄", "formula": "Si3N4", "defect": "P on a site of Si paired with an interstitial O", "symbol": "P_Si–O_i", "charge": "0", "space_group_of_the_host": "P6_3/m", "series": ["Local modes of an interstitial O paired with another defect, in β-Si₃N₄", "Local modes of P_Si–O_i in β-Si₃N₄, by charge", "Local modes of P_Si–O_i(0) across hosts"], "method": "Every value is calculated by DFT, and not measured, in the plane-wave PAW program VASP 6.6.1, and is in the meta-GGA r²SCAN unless it's under another method's name. The cell has 84 sites, on the lattice of r²SCAN in our DFT code, with one mean-value k-point, a cutoff of 500 eV and the PAW files N_GW_new, O_GW_new, P_GW and Si. Each run began with a rough one in PBEsol. The form and spin that it starts from were the lowest at this charge in HSE06, in a search of many sites, shapes and spins in our DFT code, on an earlier build, in which this charge is stable for some Fermi levels. That leaves out states whose carrier spreads into the host's bands. Such a search misses a lower form in about 4% of cases. r²SCAN relaxed that start, and moved each light atom (P#2 and O#1) by ±0.02 Å along three axes. The other force constants began as the perfect supercell's in r²SCAN, with guessed springs for new bonds. Those that a local mode needs were then calculated, by further moves along it, until at least 95% of it lay along calculated moves. That analysis is by our own code. To compare methods, the screened hybrid HSE06 and the GGAs PBEsol and RPBE were each set to relax the defect in that cell, and to move it there along the highest of those modes, up to three (only the highest of a degenerate set), allowing for a small change in their shape. All keep that one lattice. Each method's own would change its values. There is no dispersion term, spin–orbit coupling, temperature or zero-point expansion of the lattice.", "lab_check": "For modes of heavier atoms, r²SCAN passed a check against 45 measured lines in semiconductors, with none in an oxide. It found no mode for one. Its harmonic values of the rest were 2.0% off on average and 9% at worst, and its changes between defects in one host were 8% off, with the right sign in 269 of the 270 that were over 3%. HSE06 was about 2% off, and PBEsol and RPBE 3 to 4% too low. Over both H and heavier atoms, 45 isotope shifts were 4.6% off. Most of the measured lines were read in abstracts, reviews and tables, and no mode in a gap of the host's bands was among them.", "known_error": "In 95 defects in oxides, nitrides and other crystals with wide gaps, a cell of about twice this size changed local modes by 0.5% on average and 2.6% at most, but for one that relaxed otherwise. A 2×2×2 k-mesh changed those of about 120 defects by 0.2% on average and 3% at most. Harder PAW files at 950 eV changed 115 defects' modes by 0.5% on average and 7% at most. Moving every atom changed three defects' by at most 0.2%. A mode near a band's edge can count as local in one cell and not in another, and one can be missed if it's weakly localised, above all in a gap, or if it lies mostly on a displaced neighbour. Under 1,000 cm⁻¹ HSE06's values, which come from its forces, are now and then rough. ", "definitions": "A local mode here lies outside the perfect crystal's phonon bands (over 1% above their top, or in a gap and 2.5% clear of them), and has at least 30% of its kinetic energy on the light atoms and their neighbours. The defect's other atoms may have modes of their own, which are given apart, and only where they were calculated and lie over 2% above the bands. The point group is that of the atoms within about 3 Å of the defect, to 0.05 Å. Modes that it makes degenerate are given as one, at their mean, since the cell's shape and its k-points can split them, and can lower the point group too. Wavenumbers are harmonic unless they're called anharmonic, and are for each element's commonest isotope. Whether a mode shows in infrared absorption or Raman scattering isn't calculated. A light atom's force constants and own wavenumbers are with every other atom held, along its three principal axes, and aren't lines of a spectrum. Its quartiles are those of the wavenumbers among which its kinetic energy along that axis is shared once all atoms move. Inside the host's bands these are rough, since they rest mostly on the perfect crystal's force constants, and are no sharp lines. A small v is a vacancy.", "notes": ["In its shape's description a list of an atom's neighbours stops at twelve, so more can lie within its range of lengths."], "structure_in_r²SCAN": {"shape": "One O lies between the sites, with 1 P at 1.49 Å, 9 N at 2.49 to 2.91 Å and 2 Si at 2.64 to 2.72 Å. One P lies between the sites, with 1 O at 1.49 Å and 3 N at 1.66 to 1.69 Å. A 4-fold site of Si is empty, 2.66 Å from the O and 1.18 Å from the P. Those two atoms are 1.49 Å apart.", "point_group": "Cs", "atoms_Å": {"O#1": "0.000 0.000 0.000", "P#2": "1.331 -0.658 -0.001", "N#3": "0.988 -2.286 -0.004", "N#4": "2.193 -0.195 -1.376", "N#5": "2.194 -0.193 1.375", "N#6": "-2.563 0.176 -0.001", "N#7": "1.425 2.139 0.000", "Si#8": "-0.253 2.629 0.009", "Si#9": "-2.245 -1.531 -0.007", "N#10": "-1.077 2.166 -1.450", "N#11": "-1.076 2.172 1.467", "N#12": "-1.443 -2.042 1.449", "N#13": "-1.451 -2.045 -1.469", "N#14": "0.965 -2.231 2.875", "N#15": "3.844 -2.299 0.004"}, "largest_force_left_eV/Å": 0.003}, "electrons_in_r²SCAN": {"net_spin_μB": 1, "moments_in_the_atoms'_spheres_μB": {"N#15": 0.56}, "least_gap_within_one_spin_at_the_k_point_eV": 1.44, "energies_of_other_net_spins_above_it_unrelaxed_eV": {"3 μB": 5.25}}, "top_of_the_host's_phonon_bands_in_r²SCAN": "1121 cm⁻¹, from the force constants of a perfect cell of 168 sites. Those lack the long-range field of the longest longitudinal optical waves, which may lie higher, or in a gap. Without that field a gap among the optical bands can also close, and a mode in it then isn't listed.", "local_modes": [{"r²SCAN_wavenumber_cm⁻¹": 1194, "degeneracy": 1, "lies": "7% above the host's phonon bands", "motion": "It mainly stretches P#2–O#1.", "shares_of_its_kinetic_energy": {"O#1": 0.6, "P#2": 0.33}, "moves_for_a_longest_of_1": {"O#1": "-0.89 0.47 0.00", "P#2": "0.47 -0.25 0.00", "N#4": "-0.04 0.04 0.04", "N#5": "-0.04 0.04 -0.03", "N#6": "0.06 -0.01 0.01", "N#7": "-0.08 0.02 0.00", "N#10": "0.00 -0.04 0.06", "N#11": "-0.01 -0.05 -0.07", "N#12": "-0.05 0.05 -0.02", "N#13": "-0.02 0.04 0.03"}, "changes_of_bonds_with_those_moves": {"O#1–P#2": 1.53, "P#2–N#3": -0.16, "P#2–N#4": -0.22, "P#2–N#5": -0.2, "O#1–N#3": 0.76, "O#1–N#6": -0.97, "O#1–N#4": 0.72, "O#1–N#5": 0.73, "O#1–Si#8": -0.51, "O#1–Si#9": -0.44, "O#1–N#10": -0.75, "O#1–N#11": -0.76, "O#1–N#12": -0.13, "O#1–N#13": -0.14}, "direction_of_O#1's_move": "90° from the c axis", "isotopes_in_r²SCAN": [{"change": "¹⁸O in place of ¹⁶O at O#1", "wavenumber_cm⁻¹": 1155, "shift_cm⁻¹": -39.5}], "by_method_cm⁻¹": {"r²SCAN": 1194, "HSE06": 1211, "PBEsol": 1152, "RPBE": 1154}, "methods'_range_as_%_of_their_mean": 5.0}, {"r²SCAN_wavenumber_cm⁻¹": 831, "degeneracy": 1, "lies": "in the gap between the host's phonon bands, from 735 to 854 cm⁻¹", "motion": "It's mostly a motion of other atoms, with under a tenth of its kinetic energy on P#2 and O#1.", "shares_of_its_kinetic_energy": {"N#5": 0.24, "N#4": 0.19, "N#14": 0.11, "P#2": 0.07, "N#3": 0.02}, "moves_for_a_longest_of_1": {"O#1": "0.02 0.04 -0.03", "P#2": "-0.21 -0.32 0.00", "N#3": "-0.12 0.10 -0.28", "N#4": "0.19 0.84 -0.24", "N#5": "0.28 0.87 0.41", "N#6": "-0.03 0.07 0.06", "N#7": "-0.07 0.04 -0.01", "N#10": "-0.06 -0.03 -0.02", "N#11": "-0.04 -0.02 0.03", "N#12": "0.11 -0.08 0.00", "N#13": "0.06 -0.05 -0.06", "N#14": "0.10 0.03 -0.68", "N#15": "0.11 -0.02 -0.01"}, "changes_of_bonds_with_those_moves": {"P#2–N#3": -0.43, "P#2–N#4": 0.71, "P#2–N#5": 0.91, "O#1–N#3": -0.11, "O#1–N#4": 0.2, "O#1–N#5": 0.39}, "by_method_cm⁻¹": {"r²SCAN": 831, "HSE06": 839, "PBEsol": 827, "RPBE": 828}, "methods'_range_as_%_of_their_mean": 1.4}, {"r²SCAN_wavenumber_cm⁻¹": 793, "degeneracy": 1, "lies": "in the gap between the host's phonon bands, from 735 to 854 cm⁻¹", "motion": "It's mostly a motion of other atoms, with under a tenth of its kinetic energy on P#2 and O#1.", "shares_of_its_kinetic_energy": {"N#5": 0.28, "N#4": 0.27, "N#3": 0.13, "P#2": 0.06}, "moves_for_a_longest_of_1": {"P#2": "-0.01 -0.02 -0.31", "N#3": "-0.02 0.02 0.68", "N#4": "-0.25 -0.90 0.33", "N#5": "0.26 0.91 0.32", "N#7": "-0.02 0.00 -0.23", "Si#8": "0.00 0.00 0.08", "N#13": "0.02 -0.02 -0.05", "N#14": "-0.05 -0.03 -0.05"}, "changes_of_bonds_with_those_moves": {"P#2–N#4": -0.88, "P#2–N#5": 0.9, "O#1–N#4": -0.32, "O#1–N#5": 0.31}, "by_method_cm⁻¹": {"r²SCAN": 793, "HSE06": 800, "PBEsol": 792, "RPBE": 793}, "methods'_range_as_%_of_their_mean": 1.0}], "light_atoms_in_r²SCAN": [{"atom": "P#2", "neighbours_Å": {"O#1": 1.485, "N#3": 1.664, "N#4": 1.687, "N#5": 1.689}, "principal_axes": [{"axis": "-0.87 0.49 0.00", "force_constant_eV/Å²": 66.1, "own_wavenumber_cm⁻¹": 762, "quartiles_cm⁻¹": [230, 400, 1190]}, {"axis": "0.49 0.87 -0.01", "force_constant_eV/Å²": 46.9, "own_wavenumber_cm⁻¹": 641, "quartiles_cm⁻¹": [400, 580, 830]}, {"axis": "0.01 0.00 1.00", "force_constant_eV/Å²": 40.3, "own_wavenumber_cm⁻¹": 595, "quartiles_cm⁻¹": [380, 520, 690]}]}, {"atom": "O#1", "neighbours_Å": {"P#2": 1.485, "N#3": 2.49, "N#6": 2.57, "N#7": 2.571, "N#4": 2.596, "N#5": 2.596, "Si#8": 2.641, "Si#9": 2.717, "N#10": 2.82, "N#11": 2.834, "N#12": 2.89, "N#13": 2.906}, "principal_axes": [{"axis": "-0.89 0.46 0.00", "force_constant_eV/Å²": 57.4, "own_wavenumber_cm⁻¹": 988, "quartiles_cm⁻¹": [400, 1190, 1190]}, {"axis": "0.46 0.89 -0.01", "force_constant_eV/Å²": 10.3, "own_wavenumber_cm⁻¹": 418, "quartiles_cm⁻¹": [290, 320, 530]}, {"axis": "0.00 0.00 1.00", "force_constant_eV/Å²": 5.15, "own_wavenumber_cm⁻¹": 296, "quartiles_cm⁻¹": [150, 150, 340]}]}], "bonds_by_method_Å": {"O#1–P#2": {"r²SCAN": 1.485, "HSE06": 1.482, "PBEsol": 1.5, "RPBE": 1.502}}, "host_crystal": {"primitive_cell_Å": ["0.0000 0.0000 -2.9061", "3.8027 -6.5865 0.0000", "-7.6055 0.0000 0.0000"], "supercell_matrices": {"84 sites": [[2, 1, 0], [2, -1, -1], [-2, 0, -1]]}}, "run_times": ["r²SCAN relaxation, force constants and local modes, in VASP, in the small cell (85 atoms): 4,002 s on 16 vCPUs (Intel Xeon).", "HSE06 relaxation and displacements, in VASP, in the small cell (85 atoms): 1,897 s on 32 vCPUs (AMD EPYC).", "PBEsol relaxation and displacements, in VASP, in the small cell (85 atoms): 602 s on 16 vCPUs (Intel Xeon).", "RPBE relaxation and displacements, in VASP, in the small cell (85 atoms): 892 s on 16 vCPUs (AMD EPYC).", "r²SCAN single point at another spin, in VASP, in the small cell (85 atoms): 187 s on 16 vCPUs (AMD EPYC)."]}